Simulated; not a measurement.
{"series": "Ti clusters on a free monolayer of MoS₂, with one top S in 16 missing", "what_changes": "the number of atoms", "about": "These values are gathered from the members' own records, and the series may have further members that aren't given here. A pair of members is compared in the methods that have both. The methods disagree on it if two put it in opposite orders, each by more than any stated margin, and it's otherwise too close to tell if one is within that margin. Signs are counted likewise. A percentage is null where the mean size is within the margin. Agreement between methods doesn't show that they're right.", "quantities": [{"quantity": "binding of the last atom, against a lone adatom, in eV", "methods_and_checks": ["Slab DFT in our DFT code, on the lowest flat and heaped clusters that a search with learned potentials and DFT found. Each semilocal method relaxed those, and any hybrid's or VASP's values are single points. A positive binding is a gain. One that breaks or much stretches a bond of the slab counts as reacted, and is used only where no other was found, or where most clusters react. A cluster is heaped if an atom sits on top of others, or stands over 1.2 Å above one and clearly further from the slab, so an upright one counts. Any other is called flat, and can be tilted, puckered or even three-dimensional. Either may be a saddle. This method missed our own marks against measurements. In r²SCAN+rVV10, dimers' binding on metals had a median error of 47% (0.09 eV; always guessing the measured median gives 34%), too strong in 6 of 14, with the right sign in 10 of 11 changes over 0.1 eV. Lone atoms' binding, nearly all on metals, had a median error of 26% (0.53 eV; always guessing the measured median gives 15%), too strong in 21 of 26, with the right sign in 48 of 62 changes over 0.1 eV. Whether the flat cluster of six is the lower gave the observed wetting in 50 of 59 pairs, and wrongly said 'wets' in 9 and 'does not wet' in 0, while guessing that metals alone are wetted gets 50. No nitride, silica or passivated face was among these. The search can miss a form's lowest cluster, and the slab, its mesh or a sheet's cell can be too small. A search of twice the effort from another seed, on 25 random pairs whose surface mostly stays intact, ended over 0.1 eV lower for 8 of 129 structures and as much higher for 1 (by at most 1.2 eV, or 11% of that one's binding against free atoms). It found 6 forms that the first hadn't, and missed 3. With a denser mesh (and a metal one layer thicker) or a wider sheet, the binding per atom of 12 clusters of four against free atoms moved by at most 0.09 eV (2%). Heaped less flat moved by at most 0.11 eV (10% of its mean size), but for one case whose new search missed the lowest heap, by 2.0 eV."], "members": [{"member": "2 atoms", "note": "The lone adatom sits in the cell's one vacancy, so a binding against lone adatoms or smaller clusters sets one cluster on one vacancy against parts that each have their own. It's far weaker than the binding of an atom that arrives over the perfect sheet, and a negative value doesn't mean that the atoms repel. Its flat form's atoms differ in height by 1.2 Å, so that form isn't a level layer. A reacted structure lies 0.7 eV lower in r²SCAN+rVV10. Its own record lists doubts.", "r²SCAN+rVV10": -2.16, "PBEsol": -2.2, "rev-vdW-DF2": -2.18, "HSE06+D3(BJ)": -2.3}, {"member": "3 atoms", "note": "The lone adatom sits in the cell's one vacancy, so a binding against lone adatoms or smaller clusters sets one cluster on one vacancy against parts that each have their own. It's far weaker than the binding of an atom that arrives over the perfect sheet, and a negative value doesn't mean that the atoms repel. Its flat form's atoms differ in height by 1.1 Å, so that form isn't a level layer. Its own record lists doubts.", "r²SCAN+rVV10": -1.72, "PBEsol": -1.66, "rev-vdW-DF2": -1.78}, {"member": "4 atoms", "note": "The lone adatom sits in the cell's one vacancy, so a binding against lone adatoms or smaller clusters sets one cluster on one vacancy against parts that each have their own. It's far weaker than the binding of an atom that arrives over the perfect sheet, and a negative value doesn't mean that the atoms repel. Its flat form's atoms differ in height by 1.1 Å, so that form isn't a level layer. A reacted structure lies 3.5 eV lower in r²SCAN+rVV10. Its own record lists doubts.", "r²SCAN+rVV10": -1.22, "PBEsol": -0.64, "rev-vdW-DF2": -0.79}, {"member": "5 atoms", "note": "The lone adatom sits in the cell's one vacancy, so a binding against lone adatoms or smaller clusters sets one cluster on one vacancy against parts that each have their own. It's far weaker than the binding of an atom that arrives over the perfect sheet, and a negative value doesn't mean that the atoms repel. Its flat form's atoms differ in height by 1.3 Å, so that form isn't a level layer. A reacted structure lies 4.5 eV lower in r²SCAN+rVV10. Its own record lists doubts.", "r²SCAN+rVV10": -1.47, "PBEsol": -1.16, "rev-vdW-DF2": -1.22}, {"member": "6 atoms", "note": "The lone adatom sits in the cell's one vacancy, so a binding against lone adatoms or smaller clusters sets one cluster on one vacancy against parts that each have their own. It's far weaker than the binding of an atom that arrives over the perfect sheet, and a negative value doesn't mean that the atoms repel. Its flat form's atoms differ in height by 1.2 Å, so that form isn't a level layer. A reacted structure lies 4.6 eV lower in r²SCAN+rVV10. Its own record lists doubts.", "r²SCAN+rVV10": -1.35, "PBEsol": -1.04, "rev-vdW-DF2": -1.18}], "agreement": {"margin": 0.05, "all methods": {"on_each_member's_sign": {"agree": 5, "disagree": 0}, "on_each_pair's_order": {"agree": 9, "disagree": 0, "too_close_to_tell": 1}}, "PBEsol against r²SCAN+rVV10": {"on_each_member's_sign": {"agree": 5, "disagree": 0}, "on_each_pair's_order": {"agree": 10, "disagree": 0}, "mean_difference": 0.244, "mean_absolute_difference_as_percent_of_the_mean_size": 16.4, "mean_absolute_difference_in_changes_between_members_as_percent_of_their_mean_size": 66.2}, "rev-vdW-DF2 against r²SCAN+rVV10": {"on_each_member's_sign": {"agree": 5, "disagree": 0}, "on_each_pair's_order": {"agree": 9, "disagree": 0, "too_close_to_tell": 1}, "mean_difference": 0.154, "mean_absolute_difference_as_percent_of_the_mean_size": 11.7, "mean_absolute_difference_in_changes_between_members_as_percent_of_their_mean_size": 55.6}}}, {"quantity": "energy per atom over the bulk metal, in eV", "methods_and_checks": ["Slab DFT in our DFT code, on the lowest flat and heaped clusters that a search with learned potentials and DFT found. Each semilocal method relaxed those, and any hybrid's or VASP's values are single points. A positive binding is a gain. One that breaks or much stretches a bond of the slab counts as reacted, and is used only where no other was found, or where most clusters react. A cluster is heaped if an atom sits on top of others, or stands over 1.2 Å above one and clearly further from the slab, so an upright one counts. Any other is called flat, and can be tilted, puckered or even three-dimensional. Either may be a saddle. This method missed our own marks against measurements. In r²SCAN+rVV10, dimers' binding on metals had a median error of 47% (0.09 eV; always guessing the measured median gives 34%), too strong in 6 of 14, with the right sign in 10 of 11 changes over 0.1 eV. Lone atoms' binding, nearly all on metals, had a median error of 26% (0.53 eV; always guessing the measured median gives 15%), too strong in 21 of 26, with the right sign in 48 of 62 changes over 0.1 eV. Whether the flat cluster of six is the lower gave the observed wetting in 50 of 59 pairs, and wrongly said 'wets' in 9 and 'does not wet' in 0, while guessing that metals alone are wetted gets 50. No nitride, silica or passivated face was among these. The search can miss a form's lowest cluster, and the slab, its mesh or a sheet's cell can be too small. A search of twice the effort from another seed, on 25 random pairs whose surface mostly stays intact, ended over 0.1 eV lower for 8 of 129 structures and as much higher for 1 (by at most 1.2 eV, or 11% of that one's binding against free atoms). It found 6 forms that the first hadn't, and missed 3. With a denser mesh (and a metal one layer thicker) or a wider sheet, the binding per atom of 12 clusters of four against free atoms moved by at most 0.09 eV (2%). Heaped less flat moved by at most 0.11 eV (10% of its mean size), but for one case whose new search missed the lowest heap, by 2.0 eV."], "members": [{"member": "2 atoms", "note": "Its flat form's atoms differ in height by 1.2 Å, so that form isn't a level layer. A reacted structure lies 0.7 eV lower in r²SCAN+rVV10. Its own record lists doubts.", "r²SCAN+rVV10": 0.78, "PBEsol": 0.98, "rev-vdW-DF2": 0.92}, {"member": "3 atoms", "note": "Its flat form's atoms differ in height by 1.1 Å, so that form isn't a level layer. Its own record lists doubts.", "r²SCAN+rVV10": 1.0, "PBEsol": 1.17, "rev-vdW-DF2": 1.15}, {"member": "4 atoms", "note": "Its flat form's atoms differ in height by 1.1 Å, so that form isn't a level layer. A reacted structure lies 3.5 eV lower in r²SCAN+rVV10. Its own record lists doubts.", "r²SCAN+rVV10": 0.98, "PBEsol": 1.01, "rev-vdW-DF2": 1.02}, {"member": "5 atoms", "note": "Its flat form's atoms differ in height by 1.3 Å, so that form isn't a level layer. A reacted structure lies 4.5 eV lower in r²SCAN+rVV10. Its own record lists doubts.", "r²SCAN+rVV10": 1.02, "PBEsol": 1.01, "rev-vdW-DF2": 1.02}, {"member": "6 atoms", "note": "Its flat form's atoms differ in height by 1.2 Å, so that form isn't a level layer. A reacted structure lies 4.6 eV lower in r²SCAN+rVV10. Its own record lists doubts.", "r²SCAN+rVV10": 1.02, "PBEsol": 1.0, "rev-vdW-DF2": 1.02}], "agreement": {"margin": 0.04, "all methods": {"on_each_member's_sign": {"agree": 5, "disagree": 0}, "on_each_pair's_order": {"agree": 1, "disagree": 0, "too_close_to_tell": 9}}, "PBEsol against r²SCAN+rVV10": {"on_each_member's_sign": {"agree": 5, "disagree": 0}, "on_each_pair's_order": {"agree": 1, "disagree": 0, "too_close_to_tell": 9}, "mean_difference": 0.074, "mean_absolute_difference_as_percent_of_the_mean_size": 9.0, "mean_absolute_difference_in_changes_between_members_as_percent_of_their_mean_size": 119.2}, "rev-vdW-DF2 against r²SCAN+rVV10": {"on_each_member's_sign": {"agree": 5, "disagree": 0}, "on_each_pair's_order": {"agree": 4, "disagree": 0, "too_close_to_tell": 6}, "mean_difference": 0.066, "mean_absolute_difference_as_percent_of_the_mean_size": 6.9, "mean_absolute_difference_in_changes_between_members_as_percent_of_their_mean_size": 84.6}}}, {"quantity": "heaped less flat, for the whole cluster (positive if flat is lower), in eV", "methods_and_checks": ["Slab DFT in our DFT code, on the lowest flat and heaped clusters that a search with learned potentials and DFT found. Each semilocal method relaxed those, and any hybrid's or VASP's values are single points. A positive binding is a gain. One that breaks or much stretches a bond of the slab counts as reacted, and is used only where no other was found, or where most clusters react. A cluster is heaped if an atom sits on top of others, or stands over 1.2 Å above one and clearly further from the slab, so an upright one counts. Any other is called flat, and can be tilted, puckered or even three-dimensional. Either may be a saddle. This method missed our own marks against measurements. In r²SCAN+rVV10, dimers' binding on metals had a median error of 47% (0.09 eV; always guessing the measured median gives 34%), too strong in 6 of 14, with the right sign in 10 of 11 changes over 0.1 eV. Lone atoms' binding, nearly all on metals, had a median error of 26% (0.53 eV; always guessing the measured median gives 15%), too strong in 21 of 26, with the right sign in 48 of 62 changes over 0.1 eV. Whether the flat cluster of six is the lower gave the observed wetting in 50 of 59 pairs, and wrongly said 'wets' in 9 and 'does not wet' in 0, while guessing that metals alone are wetted gets 50. No nitride, silica or passivated face was among these. The search can miss a form's lowest cluster, and the slab, its mesh or a sheet's cell can be too small. A search of twice the effort from another seed, on 25 random pairs whose surface mostly stays intact, ended over 0.1 eV lower for 8 of 129 structures and as much higher for 1 (by at most 1.2 eV, or 11% of that one's binding against free atoms). It found 6 forms that the first hadn't, and missed 3. With a denser mesh (and a metal one layer thicker) or a wider sheet, the binding per atom of 12 clusters of four against free atoms moved by at most 0.09 eV (2%). Heaped less flat moved by at most 0.11 eV (10% of its mean size), but for one case whose new search missed the lowest heap, by 2.0 eV."], "members": [{"member": "4 atoms", "note": "Its flat form's atoms differ in height by 1.1 Å, so that form isn't a level layer. A reacted structure lies 3.5 eV lower in r²SCAN+rVV10. Its own record lists doubts.", "r²SCAN+rVV10": 0.98, "PBEsol": 1.22, "rev-vdW-DF2": 0.96, "HSE06+D3(BJ)": 1.05}, {"member": "5 atoms", "note": "Its flat form's atoms differ in height by 1.3 Å, so that form isn't a level layer. A reacted structure lies 4.5 eV lower in r²SCAN+rVV10. Its own record lists doubts.", "r²SCAN+rVV10": 0.58, "PBEsol": 1.05, "rev-vdW-DF2": 0.86}, {"member": "6 atoms", "note": "Its flat form's atoms differ in height by 1.2 Å, so that form isn't a level layer. A reacted structure lies 4.6 eV lower in r²SCAN+rVV10. Its own record lists doubts.", "r²SCAN+rVV10": 0.09, "PBEsol": 0.28, "rev-vdW-DF2": 0.17, "HSE06+D3(BJ)": 0.0}], "agreement": {"margin": 0.05, "all methods": {"on_each_member's_sign": {"agree": 2, "disagree": 0, "too_close_to_tell": 1}, "on_each_pair's_order": {"agree": 3, "disagree": 0}}, "PBEsol against r²SCAN+rVV10": {"on_each_member's_sign": {"agree": 3, "disagree": 0}, "on_each_pair's_order": {"agree": 3, "disagree": 0}, "mean_difference": 0.3, "mean_absolute_difference_as_percent_of_the_mean_size": 54.5, "mean_absolute_difference_in_changes_between_members_as_percent_of_their_mean_size": 31.5}, "rev-vdW-DF2 against r²SCAN+rVV10": {"on_each_member's_sign": {"agree": 3, "disagree": 0}, "on_each_pair's_order": {"agree": 3, "disagree": 0}, "mean_difference": 0.113, "mean_absolute_difference_as_percent_of_the_mean_size": 23.0, "mean_absolute_difference_in_changes_between_members_as_percent_of_their_mean_size": 33.7}, "HSE06+D3(BJ) against r²SCAN+rVV10": {"on_each_member's_sign": {"agree": 1, "disagree": 0, "too_close_to_tell": 1}, "on_each_pair's_order": {"agree": 1, "disagree": 0}, "mean_difference": -0.01, "mean_absolute_difference_as_percent_of_the_mean_size": 15.0, "mean_absolute_difference_in_changes_between_members_as_percent_of_their_mean_size": 18.0}}}]}